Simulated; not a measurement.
{"material": "P-43m Cu₃VS₄(100) on P6₃mc MgTe(11-20)", "family": "junctions of semiconductors and insulators", "design": {"substrate": "MgTe", "film": "Cu3VS4", "fit": 1}, "method": "One abrupt interface between two stoichiometric slabs in vacuum, at 0 K, with the film strained to the substrate. Indices are on the axes of each space group's standard setting. Each crystal was relaxed beforehand in r²SCAN+rVV10 in VASP. The learned potential PET-MAD ranked its faces and endings, and with D3 chose the arrangement, and but for magnetic metals and some other magnets set the film's thinning and inner displacements and each slab's far face, which DFT holds as they are. r²SCAN+rVV10 in our DFT code (PAW, 480 eV, dipole correction) relaxed up to 6 Å on each side of the interface, and the same atoms of each slab alone, for up to three pairs of endings. The values are those of the pair with the highest work of separation less the cost of its two cuts, which is the potential's less what the bare slabs gain in DFT. That pair's bare film is then compared, by its shape, with a table, made once beforehand, of the substrates that this library's calculations relaxed for the same cut of its face. Here the most like of them lies clearly above the lowest in a cell that tiles this one, of those with no more paired anions. So the film is also started from that lowest slab, strained to fit, and relaxed and run in the same way as the search's. It ends 0.24 J/m² lower, so the work of separation, the film's bare levels and the dipole are that film's. The field that carries the film's band edges to the interface in the joined cell is still fitted with the search's own film. Band edges are those of the unstrained bulk crystals in HSE06, plus any spin–orbit shift, lined up by the atoms' potentials in each slab's middle, and followed to the interface along any field there. The spin–orbit shifts of MgTe and Cu₃VS₄ are from r²SCAN in VASP.", "check_against_measurements": {"summary": "The valence offsets were compared with published measurements on 103 pairs, whatever face was measured, and the conduction offsets on 40, many of them derived from measured gaps. They were 0.91 and 0.93 eV off (root mean square). Half of the valence offsets were within 0.38 eV, but 19 missed by over 1 eV, and the worst by 3.9 eV. Sorted afterwards, those with a face that is said to be made neutral by a partly filled plane, or with a warning of a field, did no better than predicting no change, and those with a gap of over 6 eV were about 1.2 eV off. The work and the dipole are unchecked. About a fifth of the library was added after this comparison: most of its magnets, ordered alloys and semimetals, every crystal of over 24 atoms, and those with Pr, Nd or a noble gas.", "properties": {"valence offset": {"bar": "missed, with a mean error in a change of 0.92 eV, against a bar of 0.35 and 1.76 for predicting no change", "least_change_taken_as_resolved": "0.95 eV"}, "conduction offset": {"bar": "missed, with a mean error in a change of 0.70 eV, against a bar of 0.35 and 1.42 for predicting no change", "least_change_taken_as_resolved": "0.95 eV"}}}, "warnings": ["Nothing tests how far the two crystals would react in time, or whether this interface could be grown. Other faces, endings or oxygen contents can give very different values."], "caution": "Some of these results are doubtful; see the notes after them.", "substrate": {"formula": "MgTe", "space_group": "P6_3mc", "lattice_lengths_A": [4.554, 4.554, 7.436], "face": "(11-20)", "cells_in_the_ending": 1, "outer_planes_before_relaxing": "Mg₂Te₂, Mg₂Te₂ at 2.3 Å", "on_the_relaxed_bare_face": "each element's outermost atom lies at a depth of 0.0 Å for Te and 0.7 Å for Mg", "hse06_gap_eV": 3.11, "r2scan_rvv10_gap_without_spin_orbit_coupling_eV": 3.15, "spin_orbit_coupling_included": true, "bare_ionisation_energy_eV": 6.21, "bare_electron_affinity_eV": 3.1}, "film": {"formula": "Cu3VS4", "space_group": "P-43m", "lattice_lengths_A": [5.342, 5.342, 5.342], "face": "(100)", "cells_in_the_ending": 2, "outer_planes_before_relaxing": "Cu, S₄ at 1.4 Å, Cu₄V₂ at 2.7 Å", "on_the_relaxed_bare_face": "each element's outermost atom lies at a depth of 0.0 Å for S, 1.2 Å for Cu and 1.3 Å for V", "note": "The lattice lengths are the unstrained crystal's, and the bare levels the strained film's.", "hse06_gap_eV": 2.0, "r2scan_rvv10_gap_without_spin_orbit_coupling_eV": 1.19, "spin_orbit_coupling_included": true, "bare_ionisation_energy_eV": 6.4, "bare_electron_affinity_eV": 4.39}, "fit": "2 cells of Cu₃VS₄(100) on 1 of MgTe(11-20), with [011] along [0001], in 58.7 Å² and 112 atoms; the film is strained by +4.4% and −1.6% in the plane and −0.4% along its normal", "values": {"valence_offset_eV": null, "conduction_offset_eV": null, "work_of_separation_J_per_m2": 0.33, "shortest_distance_across_A": 2.49, "interface_dipole_eV": null, "alignment": null}, "standard_errors": {}, "definitions": {"valence_offset_eV": "The film's valence edge less the substrate's.", "conduction_offset_eV": "The film's conduction edge less the substrate's.", "work_of_separation_J_per_m2": "The energy to part the interface into two relaxed slabs, with the film still strained.", "shortest_distance_across_A": "The shortest distance between an atom of the substrate and one of the film.", "interface_dipole_eV": "How far joining raises the film's levels against the substrate's, from where a common vacuum level puts them."}, "search": ["the learned potential PET-MAD, with D3's dispersion, relaxed 32 placings, and has a work of separation of 0.61 J/m² for this one, against its own bare slabs", "MgTe ends, before relaxing and in one cell of its face, in Mg₂Te₂, Mg₂Te₂ at 2.3 Å", "Cu₃VS₄(100) is made neutral by a partly filled outer plane, and ends, before relaxing and in 2 cells of its face, in Cu, S₄ at 1.4 Å, Cu₄V₂ at 2.7 Å"], "other_endings": [], "bonding": "shortest distance across 2.49 Å (Cu–Te, the film's atom first); contacts within 1.17 times their covalent radii and 0.7 Å of both atoms' shortest: Cu–Te 1.7 per nm² at 2.49 Å, S–Mg 3.4 per nm² at 2.76–2.83 Å", "structure": {"cell_A": [[7.436, 0.0, 0.0], [0.0, 7.888, 0.0], [0.0, 0.0, 57.6]], "symbols": "Mg Mg Te Te Mg Mg Te Te Mg Mg Te Te Mg Mg Te Te Mg Mg Te Te Mg Mg Te Te Mg Mg Te Te Mg Mg Te Te Cu S S S S Cu Cu V Cu Cu V S S S S Cu Cu S S S S Cu Cu V Cu Cu V S S S S Cu Cu S S S S Cu Cu V Cu Cu V S S S S Cu Cu S S S S Cu Cu V Cu Cu V S S S S Cu Cu S S S S Cu Cu V Cu Cu V S S S S Cu", "substrate_atoms": 32, "positions_from_the_learned_potential_A": [[7.11, 0.87, 7.7], [3.4, 7.03, 7.7], [4.57, 1.47, 6.98], [0.86, 6.43, 6.98], [0.06, 5.28, 9.36], [3.77, 2.61, 9.36], [4.67, 5.27, 9.43], [0.95, 2.62, 9.44], [0.02, 1.31, 11.71], [3.74, 6.57, 11.71], [4.66, 1.31, 11.71], [0.95, 6.57, 11.71], [0.02, 5.26, 13.99], [3.74, 2.63, 13.99], [4.66, 5.26, 13.99], [0.95, 2.63, 13.99], [0.02, 1.31, 16.27], [3.74, 6.57, 16.27], [4.66, 1.31, 16.27], [0.95, 6.57, 16.27], [0.09, 5.22, 18.59], [3.82, 2.66, 18.58], [4.74, 5.29, 18.49], [1.02, 2.59, 18.49], [0.05, 1.08, 20.62], [3.8, 6.7, 20.72], [4.75, 1.45, 20.91], [1.02, 6.38, 20.96], [7.29, 4.79, 23.13], [3.8, 3.15, 23.04], [4.77, 5.66, 23.01], [1.18, 2.4, 22.73], [5.15, 3.74, 50.62], [5.17, 1.89, 49.46], [5.16, 5.58, 49.45], [1.45, 5.89, 49.48], [1.45, 1.58, 49.48], [3.28, 1.78, 48.15], [7.06, 1.79, 48.15], [5.16, 3.73, 48.15], [7.06, 5.68, 48.15], [3.27, 5.69, 48.15], [1.45, 7.68, 48.26], [6.97, 3.74, 46.91], [3.36, 3.73, 46.92], [3.25, 7.68, 46.96], [7.08, 7.68, 46.96], [5.16, 3.74, 45.51], [1.45, 7.68, 45.55], [5.16, 1.92, 44.14], [5.16, 5.55, 44.13], [1.44, 5.87, 44.14], [1.44, 1.6, 44.13], [3.3, 1.76, 42.83], [7.02, 1.76, 42.82], [5.16, 3.74, 42.87], [7.02, 5.71, 42.83], [3.3, 5.71, 42.82], [1.45, 7.68, 42.87], [6.97, 3.74, 41.61], [3.36, 3.74, 41.61], [3.25, 7.68, 41.61], [7.08, 7.68, 41.61], [5.16, 3.74, 40.21], [1.44, 7.68, 40.21], [5.16, 1.92, 38.81], [5.16, 5.55, 38.81], [1.44, 5.87, 38.81], [1.44, 1.6, 38.81], [3.3, 1.76, 37.51], [7.02, 1.76, 37.5], [5.16, 3.74, 37.55], [7.02, 5.71, 37.51], [3.3, 5.71, 37.5], [1.45, 7.68, 37.55], [6.97, 3.74, 36.29], [3.36, 3.74, 36.29], [3.25, 7.68, 36.29], [7.08, 7.68, 36.29], [5.16, 3.74, 34.89], [1.44, 7.68, 34.89], [5.16, 1.92, 33.49], [5.16, 5.55, 33.49], [1.44, 5.87, 33.49], [1.44, 1.6, 33.49], [3.3, 1.76, 32.18], [7.02, 1.76, 32.18], [5.16, 3.74, 32.23], [7.02, 5.71, 32.18], [3.3, 5.71, 32.18], [1.45, 7.68, 32.23], [6.97, 3.74, 30.97], [3.36, 3.74, 30.96], [3.25, 7.68, 30.97], [7.08, 7.68, 30.96], [5.16, 3.78, 29.56], [1.45, 7.67, 29.57], [5.19, 1.97, 28.15], [5.08, 5.58, 28.14], [1.44, 5.88, 28.16], [1.44, 1.62, 28.22], [3.29, 1.78, 26.9], [7.06, 1.85, 26.85], [5.15, 3.77, 26.88], [6.98, 5.77, 26.91], [3.26, 5.72, 26.77], [1.41, 7.71, 26.94], [6.97, 3.84, 25.66], [3.34, 3.69, 25.63], [3.18, 7.76, 25.6], [7.02, 7.75, 25.67], [1.34, 0.68, 24.51]], "relaxed_positions_A": [[7.11, 0.87, 7.7], [3.4, 7.03, 7.7], [4.57, 1.47, 6.98], [0.86, 6.43, 6.98], [0.06, 5.28, 9.36], [3.77, 2.61, 9.36], [4.67, 5.27, 9.43], [0.95, 2.62, 9.44], [0.02, 1.31, 11.71], [3.74, 6.57, 11.71], [4.66, 1.31, 11.71], [0.95, 6.57, 11.71], [0.02, 5.26, 13.99], [3.74, 2.63, 13.99], [4.66, 5.26, 13.99], [0.95, 2.63, 13.99], [0.02, 1.31, 16.27], [3.74, 6.57, 16.27], [4.66, 1.31, 16.27], [0.95, 6.57, 16.27], [0.09, 5.22, 18.57], [3.82, 2.66, 18.57], [4.73, 5.3, 18.51], [1.02, 2.59, 18.5], [0.06, 1.09, 20.63], [3.82, 6.7, 20.74], [4.76, 1.46, 20.91], [1.03, 6.38, 20.95], [7.29, 4.8, 23.06], [3.82, 3.16, 23.01], [4.77, 5.69, 23.07], [1.19, 2.39, 22.78], [5.12, 3.76, 50.64], [5.13, 1.92, 49.48], [5.12, 5.6, 49.47], [1.41, 5.91, 49.5], [1.41, 1.6, 49.5], [3.24, 1.8, 48.17], [7.02, 1.81, 48.17], [5.13, 3.76, 48.17], [7.02, 5.7, 48.17], [3.23, 5.71, 48.17], [1.41, 7.7, 48.28], [6.93, 3.76, 46.93], [3.32, 3.76, 46.94], [3.21, 7.7, 46.98], [7.04, 7.7, 46.98], [5.12, 3.76, 45.54], [1.41, 7.7, 45.57], [5.13, 1.95, 44.16], [5.12, 5.57, 44.16], [1.41, 5.89, 44.16], [1.4, 1.63, 44.16], [3.26, 1.79, 42.85], [6.98, 1.78, 42.85], [5.13, 3.76, 42.9], [6.98, 5.73, 42.85], [3.27, 5.73, 42.85], [1.41, 7.7, 42.9], [6.93, 3.76, 41.63], [3.32, 3.76, 41.63], [3.22, 7.7, 41.63], [7.04, 7.7, 41.63], [5.13, 3.76, 40.23], [1.41, 7.7, 40.23], [5.13, 1.95, 38.84], [5.12, 5.57, 38.84], [1.41, 5.89, 38.84], [1.4, 1.63, 38.84], [3.26, 1.79, 37.53], [6.98, 1.78, 37.52], [5.13, 3.76, 37.58], [6.98, 5.73, 37.53], [3.27, 5.73, 37.52], [1.41, 7.7, 37.58], [6.93, 3.76, 36.31], [3.32, 3.76, 36.31], [3.22, 7.7, 36.31], [7.04, 7.7, 36.31], [5.13, 3.76, 34.91], [1.41, 7.7, 34.91], [5.13, 1.95, 33.51], [5.12, 5.57, 33.51], [1.41, 5.89, 33.51], [1.4, 1.63, 33.51], [3.26, 1.79, 32.21], [6.98, 1.78, 32.2], [5.13, 3.76, 32.25], [6.98, 5.73, 32.21], [3.27, 5.73, 32.2], [1.41, 7.7, 32.25], [6.93, 3.76, 30.99], [3.32, 3.76, 30.99], [3.22, 7.7, 30.99], [7.04, 7.7, 30.99], [5.12, 3.8, 29.59], [1.41, 7.66, 29.6], [5.16, 1.98, 28.21], [5.07, 5.59, 28.16], [1.4, 5.88, 28.18], [1.42, 1.62, 28.26], [3.27, 1.79, 26.96], [7.03, 1.87, 26.92], [5.12, 3.77, 26.92], [6.96, 5.77, 26.9], [3.23, 5.72, 26.81], [1.39, 7.72, 26.97], [6.93, 3.82, 25.69], [3.32, 3.68, 25.68], [3.16, 7.78, 25.65], [7.01, 7.78, 25.7], [1.34, 0.62, 24.52]], "largest_force_eV_per_A": 0.02}, "notes_on_the_results": {"warnings": ["The slab of Cu₃VS₄ carries a field. The values are less sure for that.", "Cu₃VS₄'s bare levels, and so the dipole, are those of its partly filled plane, and may be far from a real surface's. So may the line-up, where the crystals hardly bond.", "Alone, the slab of Cu₃VS₄ has rearranged, moving an atom of Cu by 3.8 Å. Its bare levels are that slab's, and the work is measured against it.", "The joined cell is the search's own, and wasn't started again from the lower bare film, so it may not be the lowest. A lower one would have a higher work, and could have another line-up and dipole.", "The comparison with measurements had each search's own bare slabs and joined cell, so it doesn't test a work that is found this way."], "why_null": "Values of valence_offset_eV, conduction_offset_eV, interface_dipole_eV and alignment that aren't known to be sound are left out."}, "run_times": ["structure search with the learned potential PET-MAD and D3 (112 atoms): 145 s on 16 vCPUs (AMD EPYC).", "r²SCAN+rVV10 potentials and edges of a bulk crystal in our DFT code, 2 runs (4 to 8 atoms): 8 to 13 s each on 16 vCPUs (AMD EPYC).", "HSE06 band edges of a bulk crystal in our DFT code, 2 runs (4 to 8 atoms): 11 to 13 s each on 16 vCPUs (AMD EPYC).", "r²SCAN+rVV10 relaxation of a slab in our DFT code, 3 runs (32 to 112 atoms): 40 to 167 s each on 16 vCPUs (Intel Xeon).", "r²SCAN+rVV10 single point of a slab in our DFT code, 3 runs (32 to 112 atoms): 32 to 496 s each on 16 vCPUs (AMD EPYC, Intel Xeon).", "r²SCAN+rVV10 relaxation of the film that starts from the table's slab in our DFT code (80 atoms): 139 s on 16 vCPUs (Intel Xeon).", "r²SCAN+rVV10 single point of the film that starts from the table's slab in our DFT code (80 atoms): 224 s on 16 vCPUs (Intel Xeon).", "HSE06 band edges of MgTe, at listed points and over the zone, in our DFT code (4 atoms): 7 s on 16 vCPUs (Intel Xeon).", "HSE06 band edges of Cu₃VS₄, at listed points and over the zone, in our DFT code (8 atoms): 15 s on 16 vCPUs (Intel Xeon)."]}